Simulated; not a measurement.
{"material": "Pm-3m BaMoO₃(100) on F-43m SiC(110)", "family": "metals on semiconductors and insulators", "design": {"substrate": "SiC", "film": "BaMoO3", "fit": 1}, "method": "One abrupt interface between two stoichiometric slabs in vacuum, at 0 K, with the film strained to the substrate. Indices are on the axes of each space group's standard setting. Each crystal was relaxed beforehand in r²SCAN+rVV10 in VASP. The learned potential PET-MAD ranked its faces and endings, and with D3 chose the arrangement, and but for magnetic metals and some other magnets set the film's thinning and inner displacements and each slab's far face, which DFT holds as they are. r²SCAN+rVV10 in our DFT code (PAW, 480 eV, dipole correction) relaxed up to 6 Å on each side of the interface, and the same atoms of each slab alone, for up to three pairs of endings. The values are those of the pair with the highest work of separation less the cost of its two cuts, which is the potential's less what the bare slabs gain in DFT. Band edges are those of the unstrained bulk crystals in HSE06, plus any spin–orbit shift from r²SCAN in VASP, lined up by the atoms' potentials in each slab's middle, and followed to the interface along any field there.", "check_against_measurements": {"summary": "The barriers were compared with published measurements on 249 pairs, whatever face was measured and with a pair's two barriers related by its measured gap, and were 0.45 eV off for electrons and 0.53 for holes (root mean square), with the largest misses on wide gaps. Their differences between two substrates under one metal beat predicting none, though for electrons only narrowly without the gaps of over 5 eV, but those between two metals on one substrate didn't: they were 0.44 eV off against 0.38, though 70% of those measured at 0.2 eV or more had the right sign. The works were compared with those of 62 pairs, mostly from liquid drops on ceramics or glass and then raised by 28% (the median by which the solid metals' calculated surface energies exceed their liquids' measured surface tensions), and were 0.76 J/m² too high on average, most of all on nitrides, SiC and diamond, and their differences were worse than predicting none (1.04 against 0.54 J/m²). The dipole is unchecked. Where two metals' barriers were calculated to differ by 0.65 eV or more, the measured difference was typically a third of that, so a ranking of metals is the calculation's, and may not hold in real contacts. The 25 electron barriers that were calculated at 0.6 eV or less, with 1.5 eV or more for holes, were 0.5 eV too low on average. About a fifth of the library was added after this comparison: most of its magnets, ordered alloys and semimetals, every crystal of over 24 atoms, and those with Pr, Nd or a noble gas. Eleven electron barriers with those metals, seven of them Cr's, were then 0.77 eV off, or 0.43 without Cr on BN, which was 2.2 eV too low. Three more were stopped unfinished.", "properties": {"electron barrier": {"bar": "missed, with an error in a change of substrate of 0.63 eV, against a bar of 0.40 and 1.31 for predicting no change", "least_change_taken_as_resolved": "0.65 eV"}, "hole barrier": {"bar": "missed, with an error in a change of substrate of 0.80 eV, against a bar of 0.40 and 1.71 for predicting no change", "least_change_taken_as_resolved": "0.8 eV"}}, "failed": {"a barrier's change between two metals on one substrate": "an error of 0.44 eV, against a bar of 0.40 and 0.38 for predicting no change", "work of separation": "an error in a change of 1.04 J/m², against a bar of 0.45 and 0.54 for predicting no change"}}, "known_limit": "Against measurements of liquid metals on crystals with a gap, this method's works of separation did worse than predicting no change. They are those of ideal, clean faces, and can be many times the measured ones, above all on diamond, SiC and nitrides. Our DFT code often warns that a k-mesh, which is shifted off Γ, lacks the crystal's symmetry. For 107 bulk crystals with that warning, the HSE06 gaps were within 0.1 eV of VASP's. Its effect on the slabs is untested.", "warnings": ["Nothing tests how far the two crystals would react in time, or whether this interface could be grown. Other faces, endings or oxygen contents can give very different values."], "caution": "Some of these results are doubtful; see the notes after them.", "substrate": {"formula": "SiC", "space_group": "F-43m", "lattice_lengths_A": [4.35, 4.35, 4.35], "face": "(110)", "cells_in_the_ending": 1, "outer_planes_before_relaxing": "SiC, SiC at 1.5 Å", "on_the_relaxed_bare_face": "each element's outermost atom lies at a depth of 0.0 Å for C and 0.2 Å for Si", "hse06_gap_eV": 2.22, "r2scan_rvv10_gap_without_spin_orbit_coupling_eV": 1.68, "spin_orbit_coupling_included": false, "bare_ionisation_energy_eV": 6.72, "bare_electron_affinity_eV": 4.49}, "film": {"formula": "BaMoO3", "space_group": "Pm-3m", "lattice_lengths_A": [4.03, 4.03, 4.03], "face": "(100)", "cells_in_the_ending": 1, "outer_planes_before_relaxing": "MoO₂, BaO at 2.0 Å", "on_the_relaxed_bare_face": "each element's outermost atom lies at a depth of 0.0 Å for O, 0.1 Å for Mo and 2.0 Å for Ba", "note": "The lattice lengths are the unstrained crystal's, and the bare levels the strained film's.", "bare_work_function_eV": 3.25}, "fit": "5 cells of BaMoO₃(100) on 6 of SiC(110), with [02-1] along [001], in 80.3 Å² and 219 atoms; the film is strained by +2.4% and −3.5% in the plane and +0.7% along its normal", "values": {"electron_barrier_eV": 0.97, "hole_barrier_eV": 1.25, "work_of_separation_J_per_m2": 2.21, "shortest_distance_across_A": 1.7, "interface_dipole_eV": -2.22}, "standard_errors": {}, "definitions": {"electron_barrier_eV": "The substrate's conduction edge less the Fermi level.", "hole_barrier_eV": "The Fermi level less the substrate's valence edge.", "work_of_separation_J_per_m2": "The energy to part the interface into two relaxed slabs, with the film still strained.", "shortest_distance_across_A": "The shortest distance between an atom of the substrate and one of the film.", "interface_dipole_eV": "How far joining raises the film's levels against the substrate's, from where a common vacuum level puts them."}, "search": ["the learned potential PET-MAD, with D3's dispersion, relaxed 32 placings of 2 pairs of endings, and has a work of separation of 2.35 J/m² for this one", "SiC ends, before relaxing and in one cell of its face, in SiC, SiC at 1.5 Å", "BaMoO₃ ends, before relaxing and in one cell of its face, in MoO₂, BaO at 2.0 Å"], "other_endings": ["in the same DFT with BaMoO₃ ending in BaO, MoO₂ at 2.0 Å, which ranks 1.07 J/m² behind: electron barrier 0.12 eV, hole barrier 2.10 eV, dipole −3.02 eV and work of separation 1.14 J/m², with a bare work function of 1.59 eV for BaMoO₃ and Ba–C nearest across (its joined cell's furthest atom, of Si, moved 0.39 Å; less sure, for a field in a slab and states deep in a bare slab's gap)"], "bonding": "shortest distance across 1.70 Å (O–Si, the film's atom first); contacts within 1.17 times their covalent radii and 0.7 Å of both atoms' shortest: O–Si 5.0 per nm² at 1.70–1.74 Å, Mo–C 6.2 per nm² at 2.09–2.64 Å, Mo–Si 2.5 per nm² at 2.41–2.60 Å", "structure": {"cell_A": [[0.0, 8.701, 0.0], [-9.228, 0.0, 0.0], [0.0, 0.0, 43.2]], "symbols": "Si C Si C Si C Si C Si C Si C Si C Si C Si C Si C Si C Si C Si C Si C Si C Si C Si C Si C Si C Si C Si C Si C Si C Si C Si C Si C Si C Si C Si C Si C Si C Si C Si C Si C Si C Si C Si C Si C Si C Si C Si C Si C Si C Si C Si C Si C Si C Si C Si C Si C Si C Si C Si C Si C Si C Si C Si C Si C Si C Si C Si C Si C Si C Si C Si C Si C Si C Si C Si C Si C Si C Si C Ba O Mo O O Ba O Mo O O Ba O Mo O O Ba O Mo O O Ba O Mo O O Ba O Mo O O Ba O Mo O O Ba O Mo O O Ba O Mo O O Ba O Mo O O Ba O Mo O O Ba O Mo O O Ba O Mo O O Ba O Mo O O Ba O Mo O O", "substrate_atoms": 144, "positions_from_the_learned_potential_A": [[-4.62, 1.95, 7.27], [-6.15, 1.13, 7.04], [-6.15, 0.0, 8.51], [-4.62, 3.29, 8.54], [-4.62, 2.17, 10.11], [-6.15, 1.08, 10.09], [-6.15, 0.0, 11.63], [-4.62, 3.27, 11.63], [-4.61, 2.18, 13.17], [-6.15, 1.09, 13.17], [-6.15, 0.0, 14.71], [-4.61, 3.26, 14.71], [-4.61, 2.18, 16.24], [-6.15, 1.09, 16.24], [-6.15, 0.0, 17.78], [-4.61, 3.26, 17.78], [-4.61, 2.17, 19.31], [-6.15, 1.09, 19.3], [-6.15, 8.69, 20.82], [-4.62, 3.25, 20.83], [-4.59, 2.14, 22.41], [-6.18, 1.11, 22.32], [-6.28, 8.62, 23.72], [-4.54, 3.28, 23.76], [-4.62, 6.3, 7.27], [-6.15, 5.48, 7.04], [-6.15, 4.35, 8.51], [-4.62, 7.64, 8.54], [-4.62, 6.52, 10.11], [-6.15, 5.43, 10.09], [-6.15, 4.35, 11.63], [-4.62, 7.62, 11.63], [-4.61, 6.53, 13.17], [-6.15, 5.44, 13.17], [-6.15, 4.35, 14.71], [-4.61, 7.61, 14.71], [-4.61, 6.53, 16.24], [-6.15, 5.44, 16.24], [-6.15, 4.35, 17.78], [-4.61, 7.61, 17.78], [-4.61, 6.53, 19.33], [-6.15, 5.44, 19.32], [-6.14, 4.36, 20.87], [-4.61, 7.61, 20.87], [-4.62, 6.55, 22.47], [-6.15, 5.47, 22.43], [-6.0, 4.27, 23.88], [-4.69, 7.75, 23.9], [-1.54, 1.95, 7.27], [-3.08, 1.13, 7.04], [-3.08, 0.0, 8.51], [-1.54, 3.29, 8.54], [-1.54, 2.17, 10.11], [-3.08, 1.08, 10.09], [-3.08, 0.0, 11.63], [-1.54, 3.27, 11.63], [-1.54, 2.18, 13.17], [-3.08, 1.09, 13.17], [-3.08, 0.0, 14.71], [-1.54, 3.26, 14.71], [-1.54, 2.18, 16.24], [-3.08, 1.09, 16.24], [-3.08, 0.0, 17.78], [-1.54, 3.26, 17.78], [-1.55, 2.18, 19.32], [-3.08, 1.08, 19.33], [-3.06, 8.69, 20.87], [-1.56, 3.27, 20.86], [-1.55, 2.2, 22.41], [-3.05, 1.06, 22.43], [-3.06, 8.63, 23.98], [-1.47, 3.2, 24.01], [-1.54, 6.3, 7.27], [-3.08, 5.48, 7.04], [-3.08, 4.35, 8.51], [-1.54, 7.64, 8.54], [-1.54, 6.52, 10.11], [-3.08, 5.43, 10.09], [-3.08, 4.35, 11.63], [-1.54, 7.62, 11.63], [-1.54, 6.53, 13.17], [-3.08, 5.44, 13.17], [-3.08, 4.35, 14.71], [-1.54, 7.61, 14.71], [-1.54, 6.53, 16.24], [-3.08, 5.44, 16.24], [-3.08, 4.35, 17.78], [-1.54, 7.61, 17.78], [-1.54, 6.52, 19.32], [-3.08, 5.44, 19.32], [-3.1, 4.36, 20.86], [-1.52, 7.6, 20.85], [-1.53, 6.5, 22.41], [-3.07, 5.46, 22.4], [-3.06, 4.27, 23.9], [-1.49, 7.6, 23.87], [-7.69, 1.95, 7.27], [-0.0, 1.13, 7.04], [-0.0, 0.0, 8.51], [-7.69, 3.29, 8.54], [-7.69, 2.17, 10.11], [-0.0, 1.08, 10.09], [-0.0, 0.0, 11.63], [-7.69, 3.27, 11.63], [-7.69, 2.18, 13.17], [0.0, 1.09, 13.17], [-9.23, 0.0, 14.71], [-7.69, 3.26, 14.71], [-7.69, 2.18, 16.24], [-9.23, 1.09, 16.24], [-9.23, 0.0, 17.78], [-7.69, 3.26, 17.78], [-7.69, 2.18, 19.32], [-0.0, 1.1, 19.31], [-9.23, 0.0, 20.83], [-7.69, 3.28, 20.84], [-7.67, 2.2, 22.37], [-0.0, 1.17, 22.33], [-0.1, 0.04, 23.75], [-7.59, 3.26, 23.88], [-7.69, 6.3, 7.27], [-0.0, 5.48, 7.04], [-0.0, 4.35, 8.51], [-7.69, 7.64, 8.54], [-7.69, 6.52, 10.11], [-0.0, 5.43, 10.09], [-0.0, 4.35, 11.63], [-7.69, 7.62, 11.63], [-7.69, 6.53, 13.17], [0.0, 5.44, 13.17], [-9.23, 4.35, 14.71], [-7.69, 7.61, 14.71], [-7.69, 6.53, 16.24], [-9.23, 5.44, 16.24], [-9.23, 4.35, 17.78], [-7.69, 7.61, 17.78], [-7.69, 6.52, 19.31], [-0.0, 5.44, 19.31], [-0.01, 4.34, 20.85], [-7.7, 7.6, 20.83], [-7.73, 6.5, 22.38], [-0.01, 5.39, 22.4], [-9.14, 4.29, 23.92], [-7.87, 7.65, 23.8], [-8.08, 0.91, 36.1], [-5.32, 0.04, 36.16], [-5.32, 0.04, 34.14], [-6.24, 1.78, 34.16], [-7.16, 7.87, 34.17], [-8.09, 0.91, 32.1], [-5.32, 0.04, 32.1], [-5.32, 0.04, 30.08], [-6.25, 1.77, 30.09], [-7.16, 7.87, 30.09], [-8.1, 0.83, 28.01], [-5.29, 0.07, 28.09], [-5.35, 8.55, 25.93], [-6.28, 1.74, 26.06], [-7.12, 7.69, 26.19], [-4.39, 2.65, 36.1], [-1.63, 1.78, 36.16], [-1.63, 1.78, 34.14], [-2.55, 3.52, 34.16], [-3.47, 0.91, 34.17], [-4.4, 2.65, 32.1], [-1.62, 1.78, 32.1], [-1.62, 1.8, 30.06], [-2.54, 3.53, 30.08], [-3.48, 0.93, 30.09], [-4.42, 2.6, 28.0], [-1.64, 1.7, 28.03], [-1.55, 2.09, 25.88], [-2.57, 3.62, 26.34], [-3.12, 0.77, 25.46], [-6.24, 6.13, 36.1], [-3.47, 5.26, 36.16], [-3.47, 5.26, 34.14], [-4.39, 7.0, 34.16], [-5.32, 4.39, 34.17], [-6.24, 6.13, 32.1], [-3.47, 5.26, 32.1], [-3.49, 5.25, 30.11], [-4.4, 7.0, 30.1], [-5.32, 4.37, 30.12], [-6.25, 6.09, 28.03], [-3.6, 5.17, 28.11], [-3.16, 5.48, 26.19], [-4.3, 6.94, 26.29], [-5.99, 4.75, 25.53], [-2.55, 7.87, 36.1], [-9.01, 7.0, 36.16], [-9.01, 7.0, 34.14], [-0.7, 0.04, 34.16], [-1.63, 6.13, 34.17], [-2.55, 7.87, 32.1], [-9.01, 7.0, 32.1], [-9.0, 7.01, 30.08], [-0.69, 0.05, 30.1], [-1.65, 6.15, 30.09], [-2.53, 7.98, 28.1], [-9.02, 7.01, 28.1], [-8.91, 7.13, 25.63], [-0.18, 0.55, 25.38], [-1.58, 6.32, 26.26], [-0.7, 4.39, 36.1], [-7.16, 3.52, 36.16], [-7.16, 3.52, 34.14], [-8.08, 5.26, 34.16], [-9.01, 2.65, 34.17], [-0.71, 4.39, 32.1], [-7.16, 3.52, 32.1], [-7.16, 3.51, 30.08], [-8.08, 5.26, 30.1], [-9.0, 2.65, 30.07], [-0.63, 4.46, 28.11], [-7.12, 3.55, 28.07], [-7.27, 3.29, 25.96], [-8.74, 5.13, 25.33], [-9.05, 2.77, 26.3]], "relaxed_positions_A": [[-4.62, 1.95, 7.27], [-6.15, 1.13, 7.04], [-6.15, 0.0, 8.51], [-4.62, 3.29, 8.54], [-4.62, 2.17, 10.11], [-6.15, 1.08, 10.09], [-6.15, 0.0, 11.63], [-4.62, 3.27, 11.63], [-4.61, 2.18, 13.17], [-6.15, 1.09, 13.17], [-6.15, 0.0, 14.71], [-4.61, 3.26, 14.71], [-4.61, 2.18, 16.24], [-6.15, 1.09, 16.24], [-6.15, 0.0, 17.78], [-4.61, 3.26, 17.78], [-4.61, 2.17, 19.32], [-6.15, 1.09, 19.31], [-6.15, 8.69, 20.83], [-4.62, 3.24, 20.85], [-4.59, 2.14, 22.42], [-6.18, 1.09, 22.34], [-6.32, 8.61, 23.74], [-4.52, 3.24, 23.83], [-4.62, 6.3, 7.27], [-6.15, 5.48, 7.04], [-6.15, 4.35, 8.51], [-4.62, 7.64, 8.54], [-4.62, 6.52, 10.11], [-6.15, 5.43, 10.09], [-6.15, 4.35, 11.63], [-4.62, 7.62, 11.63], [-4.61, 6.53, 13.17], [-6.15, 5.44, 13.17], [-6.15, 4.35, 14.71], [-4.61, 7.61, 14.71], [-4.61, 6.53, 16.24], [-6.15, 5.44, 16.24], [-6.15, 4.35, 17.78], [-4.61, 7.61, 17.78], [-4.61, 6.53, 19.33], [-6.15, 5.44, 19.33], [-6.14, 4.35, 20.88], [-4.6, 7.61, 20.88], [-4.62, 6.57, 22.47], [-6.15, 5.48, 22.45], [-5.97, 4.28, 23.88], [-4.7, 7.77, 23.95], [-1.54, 1.95, 7.27], [-3.08, 1.13, 7.04], [-3.08, 0.0, 8.51], [-1.54, 3.29, 8.54], [-1.54, 2.17, 10.11], [-3.08, 1.08, 10.09], [-3.08, 0.0, 11.63], [-1.54, 3.27, 11.63], [-1.54, 2.18, 13.17], [-3.08, 1.09, 13.17], [-3.08, 0.0, 14.71], [-1.54, 3.26, 14.71], [-1.54, 2.18, 16.24], [-3.08, 1.09, 16.24], [-3.08, 0.0, 17.78], [-1.54, 3.26, 17.78], [-1.55, 2.18, 19.33], [-3.08, 1.08, 19.33], [-3.06, 8.69, 20.88], [-1.56, 3.27, 20.86], [-1.54, 2.19, 22.41], [-3.04, 1.06, 22.45], [-3.07, 8.65, 23.99], [-1.43, 3.23, 23.99], [-1.54, 6.3, 7.27], [-3.08, 5.48, 7.04], [-3.08, 4.35, 8.51], [-1.54, 7.64, 8.54], [-1.54, 6.52, 10.11], [-3.08, 5.43, 10.09], [-3.08, 4.35, 11.63], [-1.54, 7.62, 11.63], [-1.54, 6.53, 13.17], [-3.08, 5.44, 13.17], [-3.08, 4.35, 14.71], [-1.54, 7.61, 14.71], [-1.54, 6.53, 16.24], [-3.08, 5.44, 16.24], [-3.08, 4.35, 17.78], [-1.54, 7.61, 17.78], [-1.54, 6.52, 19.32], [-3.08, 5.44, 19.32], [-3.1, 4.35, 20.86], [-1.52, 7.6, 20.86], [-1.54, 6.5, 22.41], [-3.08, 5.46, 22.41], [-3.04, 4.25, 23.88], [-1.54, 7.58, 23.89], [-7.69, 1.95, 7.27], [-0.0, 1.13, 7.04], [-0.0, 0.0, 8.51], [-7.69, 3.29, 8.54], [-7.69, 2.17, 10.11], [-0.0, 1.08, 10.09], [-0.0, 0.0, 11.63], [-7.69, 3.27, 11.63], [-7.69, 2.18, 13.17], [0.0, 1.09, 13.17], [-9.23, 0.0, 14.71], [-7.69, 3.26, 14.71], [-7.69, 2.18, 16.24], [-9.23, 1.09, 16.24], [-9.23, 0.0, 17.78], [-7.69, 3.26, 17.78], [-7.69, 2.18, 19.32], [0.0, 1.1, 19.32], [-9.22, -0.0, 20.85], [-7.69, 3.28, 20.86], [-7.66, 2.19, 22.39], [-0.0, 1.16, 22.36], [-0.12, 0.01, 23.78], [-7.57, 3.26, 23.89], [-7.69, 6.3, 7.27], [-0.0, 5.48, 7.04], [-0.0, 4.35, 8.51], [-7.69, 7.64, 8.54], [-7.69, 6.52, 10.11], [-0.0, 5.43, 10.09], [-0.0, 4.35, 11.63], [-7.69, 7.62, 11.63], [-7.69, 6.53, 13.17], [0.0, 5.44, 13.17], [-9.23, 4.35, 14.71], [-7.69, 7.61, 14.71], [-7.69, 6.53, 16.24], [-9.23, 5.44, 16.24], [-9.23, 4.35, 17.78], [-7.69, 7.61, 17.78], [-7.69, 6.52, 19.31], [-0.0, 5.43, 19.32], [-0.01, 4.34, 20.86], [-7.69, 7.6, 20.84], [-7.73, 6.5, 22.38], [-0.01, 5.4, 22.41], [-9.11, 4.3, 23.91], [-7.89, 7.64, 23.82], [-8.01, 0.97, 36.1], [-5.24, 0.1, 36.17], [-5.24, 0.1, 34.15], [-6.17, 1.84, 34.16], [-7.09, 7.93, 34.18], [-8.02, 0.97, 32.11], [-5.24, 0.1, 32.11], [-5.27, 0.1, 30.09], [-6.18, 1.83, 30.09], [-7.08, 7.92, 30.13], [-8.05, 0.88, 28.01], [-5.28, 0.13, 28.1], [-5.31, 8.62, 25.92], [-6.26, 1.76, 26.06], [-7.12, 7.7, 26.25], [-4.32, 2.71, 36.1], [-1.55, 1.84, 36.17], [-1.55, 1.84, 34.15], [-2.48, 3.58, 34.16], [-3.4, 0.97, 34.18], [-4.32, 2.71, 32.11], [-1.55, 1.84, 32.11], [-1.55, 1.86, 30.09], [-2.48, 3.58, 30.1], [-3.43, 1.0, 30.12], [-4.36, 2.68, 27.91], [-1.6, 1.77, 28.09], [-1.52, 2.12, 25.86], [-2.46, 3.7, 26.29], [-3.11, 0.81, 25.48], [-6.17, 6.19, 36.1], [-3.4, 5.32, 36.17], [-3.4, 5.32, 34.15], [-4.32, 7.06, 34.16], [-5.24, 4.45, 34.18], [-6.17, 6.19, 32.11], [-3.4, 5.32, 32.11], [-3.42, 5.3, 30.1], [-4.33, 7.06, 30.09], [-5.25, 4.42, 30.12], [-6.14, 6.13, 28.02], [-3.44, 5.23, 28.11], [-3.07, 5.59, 26.11], [-4.18, 7.06, 26.42], [-5.96, 4.78, 25.54], [-2.48, 7.93, 36.1], [-8.94, 7.06, 36.17], [-8.94, 7.06, 34.15], [-0.63, 0.1, 34.16], [-1.55, 6.19, 34.18], [-2.48, 7.93, 32.11], [-8.94, 7.06, 32.11], [-8.92, 7.07, 30.11], [-0.62, 0.11, 30.14], [-1.56, 6.21, 30.12], [-2.46, 8.03, 28.13], [-8.89, 7.06, 28.2], [-8.87, 7.12, 25.67], [-0.23, 0.5, 25.45], [-1.42, 6.4, 26.45], [-0.63, 4.45, 36.1], [-7.09, 3.58, 36.17], [-7.09, 3.58, 34.15], [-8.01, 5.32, 34.16], [-8.94, 2.71, 34.18], [-0.63, 4.45, 32.11], [-7.09, 3.58, 32.11], [-7.09, 3.57, 30.08], [-8.01, 5.31, 30.14], [-8.92, 2.7, 30.08], [-0.59, 4.51, 28.1], [-7.06, 3.6, 28.07], [-7.26, 3.33, 25.96], [-8.71, 5.12, 25.35], [-9.01, 2.76, 26.28]], "largest_force_eV_per_A": 0.035}, "notes_on_the_results": {"warnings": ["Alone, the slab of SiC has states deep in its gap, as a face that isn't fully reconstructed does. Its bare levels, the dipole and the work may therefore be far from a real surface's, and so may the line-up where the crystals hardly bond.", "The crystals have begun to react or mix, and the values include that. These atoms have lost at least half of their shortest bonds to their own crystal, and are bonded to the other: 1 O of BaMoO₃ (from Mo to Si)."]}, "run_times": ["structure search with the learned potential PET-MAD and D3 (219 atoms): 673 s on 16 vCPUs (AMD EPYC).", "r²SCAN+rVV10 potentials and edges of a bulk crystal in our DFT code (2 atoms): 6 s on 16 vCPUs (Intel Xeon).", "HSE06 band edges of a bulk crystal in our DFT code (2 atoms): 8 s on 16 vCPUs (Intel Xeon).", "r²SCAN+rVV10 relaxation of a slab in our DFT code, 3 runs (75 to 219 atoms): 646 to 3,200 s each on 16 vCPUs (AMD EPYC, Intel Xeon).", "r²SCAN+rVV10 single point of a slab in our DFT code, 3 runs (75 to 219 atoms): 268 to 2,758 s each on 16 vCPUs (AMD EPYC).", "r²SCAN+rVV10 relaxation of a slab in our DFT code, 2 runs (144 to 219 atoms): 84 to 325 s each on 16 vCPUs (AMD EPYC, Intel Xeon).", "r²SCAN+rVV10 single point of a slab in our DFT code, 2 runs (144 to 219 atoms): 103 to 285 s each on 16 vCPUs (AMD EPYC, Intel Xeon)."]}